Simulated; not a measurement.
{"material": "P6₃/mmc Ti₂AlN(0001) on Pnma BaCO₃(100)", "family": "metals on semiconductors and insulators", "design": {"substrate": "BaCO3", "film": "Ti2AlN", "fit": 1}, "method": "One abrupt interface between two stoichiometric slabs in vacuum, at 0 K, with the film strained to the substrate. Indices are on the axes of each space group's standard setting. Each crystal was relaxed beforehand in r²SCAN+rVV10 in VASP. The learned potential PET-MAD ranked its faces and endings, and with D3 chose the arrangement, and but for magnetic metals and some other magnets set the film's thinning and inner displacements and each slab's far face, which DFT holds as they are. r²SCAN+rVV10 in our DFT code (PAW, 480 eV, dipole correction) relaxed up to 6 Å on each side of the interface, and the same atoms of each slab alone, for up to three pairs of endings. The values are those of the pair with the highest work of separation less the cost of its two cuts, which is the potential's less what the bare slabs gain in DFT. Band edges are those of the unstrained bulk crystals in HSE06, plus any spin–orbit shift from r²SCAN in VASP, lined up by the atoms' potentials in each slab's middle, and followed to the interface along any field there.", "check_against_measurements": {"summary": "The barriers were compared with published measurements on 249 pairs, whatever face was measured and with a pair's two barriers related by its measured gap, and were 0.45 eV off for electrons and 0.53 for holes (root mean square), with the largest misses on wide gaps. Their differences between two substrates under one metal beat predicting none, though for electrons only narrowly without the gaps of over 5 eV, but those between two metals on one substrate didn't: they were 0.44 eV off against 0.38, though 70% of those measured at 0.2 eV or more had the right sign. The works were compared with those of 62 pairs, mostly from liquid drops on ceramics or glass and then raised by 28% (the median by which the solid metals' calculated surface energies exceed their liquids' measured surface tensions), and were 0.76 J/m² too high on average, most of all on nitrides, SiC and diamond, and their differences were worse than predicting none (1.04 against 0.54 J/m²). The dipole is unchecked. Where two metals' barriers were calculated to differ by 0.65 eV or more, the measured difference was typically a third of that, so a ranking of metals is the calculation's, and may not hold in real contacts. The 25 electron barriers that were calculated at 0.6 eV or less, with 1.5 eV or more for holes, were 0.5 eV too low on average. About a fifth of the library was added after this comparison: most of its magnets, ordered alloys and semimetals, every crystal of over 24 atoms, and those with Pr, Nd or a noble gas. Eleven electron barriers with those metals, seven of them Cr's, were then 0.77 eV off, or 0.43 without Cr on BN, which was 2.2 eV too low. Three more were stopped unfinished.", "properties": {"electron barrier": {"bar": "missed, with an error in a change of substrate of 0.63 eV, against a bar of 0.40 and 1.31 for predicting no change", "least_change_taken_as_resolved": "0.65 eV"}, "hole barrier": {"bar": "missed, with an error in a change of substrate of 0.80 eV, against a bar of 0.40 and 1.71 for predicting no change", "least_change_taken_as_resolved": "0.8 eV"}}, "failed": {"a barrier's change between two metals on one substrate": "an error of 0.44 eV, against a bar of 0.40 and 0.38 for predicting no change", "work of separation": "an error in a change of 1.04 J/m², against a bar of 0.45 and 0.54 for predicting no change"}}, "known_limit": "Against measurements of liquid metals on crystals with a gap, this method's works of separation did worse than predicting no change. They are those of ideal, clean faces, and can be many times the measured ones, above all on diamond, SiC and nitrides.", "warnings": ["Nothing tests how far the two crystals would react in time, or whether this interface could be grown. Other faces, endings or oxygen contents can give very different values."], "substrate": {"formula": "BaCO3", "space_group": "Pnma", "lattice_lengths_A": [6.271, 5.323, 8.919], "face": "(100)", "cells_in_the_ending": 1, "outer_planes_before_relaxing": "CO₃, Ba₂ at 1.0 Å, CO₃ at 2.1 Å", "on_the_relaxed_bare_face": "each element's outermost atom lies at a depth of 0.0 Å for C, 0.0 Å for O and 0.9 Å for Ba", "hse06_gap_eV": 6.26, "r2scan_rvv10_gap_without_spin_orbit_coupling_eV": 4.91, "spin_orbit_coupling_included": true, "bare_ionisation_energy_eV": 6.85, "bare_electron_affinity_eV": 0.58}, "film": {"formula": "Ti2AlN", "space_group": "P6_3/mmc", "lattice_lengths_A": [2.975, 2.975, 13.605], "face": "(0001)", "cells_in_the_ending": 1, "outer_planes_before_relaxing": "Ti, N at 1.2 Å, Ti at 2.3 Å", "on_the_relaxed_bare_face": "each element's outermost atom lies at a depth of 0.0 Å for Ti, 1.1 Å for N and 4.5 Å for Al", "note": "The lattice lengths are the unstrained crystal's, and the bare levels the strained film's.", "bare_work_function_eV": 4.91}, "fit": "6 cells of Ti₂AlN(0001) on 1 of BaCO₃(100), with [1-100] along [010], in 47.5 Å² and 108 atoms; the film is strained by +3.3% and −0.1% in the plane and −0.8% along its normal", "values": {"electron_barrier_eV": 2.05, "hole_barrier_eV": 4.22, "work_of_separation_J_per_m2": 1.55, "shortest_distance_across_A": 1.97, "interface_dipole_eV": 2.28}, "standard_errors": {}, "definitions": {"electron_barrier_eV": "The substrate's conduction edge less the Fermi level.", "hole_barrier_eV": "The Fermi level less the substrate's valence edge.", "work_of_separation_J_per_m2": "The energy to part the interface into two relaxed slabs, with the film still strained.", "shortest_distance_across_A": "The shortest distance between an atom of the substrate and one of the film.", "interface_dipole_eV": "How far joining raises the film's levels against the substrate's, from where a common vacuum level puts them."}, "search": ["the learned potential PET-MAD, with D3's dispersion, relaxed 32 placings of 2 pairs of endings, and has a work of separation of 1.75 J/m² for this one", "BaCO₃ ends, before relaxing and in one cell of its face, in CO₃, Ba₂ at 1.0 Å, CO₃ at 2.1 Å", "Ti₂AlN ends, before relaxing and in one cell of its face, in Ti, N at 1.2 Å, Ti at 2.3 Å"], "other_endings": ["in the same DFT with Ti₂AlN ending in Al, Ti at 2.2 Å, which ranks 0.82 J/m² behind: electron barrier 1.49 eV, hole barrier 4.77 eV, dipole +2.00 eV and work of separation 0.72 J/m², with a bare work function of 4.07 eV for Ti₂AlN and Al–O nearest across (its joined cell's furthest atom, of O, moved 0.84 Å)"], "bonding": "shortest distance across 1.97 Å (Ti–O, the film's atom first); contacts within 1.17 times their covalent radii and 0.7 Å of both atoms' shortest: Ti–O 6.3 per nm² at 1.97–1.99 Å, Ti–C 6.3 per nm² at 2.30–2.33 Å, Ti–Ba 6.3 per nm² at 3.80–3.89 Å", "structure": {"cell_A": [[5.323, 0.0, 0.0], [0.0, 8.919, 0.0], [0.0, 0.0, 44.8]], "symbols": "O O C O Ba Ba O C O O O O C O Ba Ba O C O O C O O O Ba Ba O C O O O O C O Ba Ba O C O O O O C O Ba Ba O C O O C O O O Ba Ba O C O O Al Ti N Ti Al Ti N Ti Al Ti N Ti Al Ti N Ti Al Ti N Ti Al Ti N Ti Al Ti N Ti Al Ti N Ti Al Ti N Ti Al Ti N Ti Al Ti N Ti Al Ti N Ti", "substrate_atoms": 60, "positions_from_the_learned_potential_A": [[0.22, 1.58, 6.88], [2.45, 1.58, 6.9], [1.33, 2.24, 6.86], [1.34, 3.52, 6.87], [1.33, 8.27, 7.82], [3.99, 3.58, 7.72], [3.99, 8.02, 8.71], [3.99, 6.72, 8.72], [5.11, 6.09, 8.7], [2.87, 6.09, 8.69], [0.22, 2.82, 9.91], [2.45, 2.82, 9.92], [1.33, 2.18, 9.91], [1.33, 0.89, 9.96], [1.33, 5.2, 10.84], [3.99, 0.74, 10.94], [3.99, 5.34, 11.89], [3.99, 6.64, 11.94], [5.11, 7.28, 11.94], [2.87, 7.28, 11.94], [1.33, 2.28, 13.0], [0.21, 1.63, 13.0], [2.45, 1.63, 13.0], [1.33, 3.58, 13.04], [1.33, 8.17, 14.01], [3.99, 3.71, 14.06], [3.99, 8.04, 15.02], [3.99, 6.74, 15.07], [5.11, 6.09, 15.07], [2.87, 6.09, 15.07], [0.21, 2.82, 16.13], [2.45, 2.82, 16.13], [1.33, 2.18, 16.13], [1.33, 0.88, 16.18], [1.33, 5.21, 17.14], [3.99, 0.75, 17.2], [3.99, 5.34, 18.16], [3.99, 6.64, 18.21], [5.11, 7.28, 18.21], [2.87, 7.28, 18.21], [0.21, 1.63, 19.27], [2.45, 1.63, 19.27], [1.33, 2.28, 19.27], [1.33, 3.57, 19.35], [1.33, 8.18, 20.21], [3.99, 3.71, 20.27], [3.99, 8.02, 21.29], [3.98, 6.73, 21.36], [5.1, 6.09, 21.37], [2.86, 6.09, 21.38], [1.34, 2.18, 22.48], [0.23, 2.84, 22.48], [2.47, 2.82, 22.48], [1.33, 0.89, 22.52], [1.32, 5.2, 23.36], [4.01, 0.75, 23.34], [3.67, 5.38, 24.76], [3.99, 6.67, 25.11], [5.28, 7.05, 24.8], [3.03, 7.6, 24.78], [1.34, 8.13, 37.94], [0.42, 0.7, 35.72], [4.85, 8.14, 34.57], [1.3, 8.14, 33.43], [0.4, 0.71, 31.24], [1.3, 8.13, 29.01], [4.85, 8.13, 27.88], [0.38, 0.78, 26.81], [1.34, 2.19, 37.94], [0.42, 3.67, 35.72], [4.85, 2.19, 34.57], [1.3, 2.19, 33.43], [0.4, 3.68, 31.24], [1.31, 2.19, 29.06], [4.86, 2.19, 27.94], [0.48, 3.66, 26.81], [4.0, 0.7, 37.94], [3.08, 2.19, 35.72], [2.19, 0.7, 34.57], [3.96, 0.7, 33.43], [3.06, 2.19, 31.24], [3.96, 0.69, 29.04], [2.19, 0.7, 27.92], [3.06, 2.16, 26.8], [1.34, 5.16, 37.94], [0.42, 6.65, 35.72], [4.85, 5.16, 34.57], [1.3, 5.16, 33.43], [0.4, 6.65, 31.24], [1.3, 5.17, 29.03], [4.85, 5.17, 27.88], [0.38, 6.63, 26.73], [4.0, 3.67, 37.94], [3.08, 5.16, 35.72], [2.19, 3.68, 34.57], [3.96, 3.68, 33.43], [3.06, 5.16, 31.24], [3.97, 3.68, 29.02], [2.19, 3.67, 27.94], [3.08, 5.16, 26.69], [4.0, 6.64, 37.94], [3.08, 8.13, 35.72], [2.19, 6.65, 34.57], [3.96, 6.65, 33.43], [3.06, 8.14, 31.24], [3.95, 6.65, 29.03], [2.19, 6.65, 27.86], [3.11, 8.14, 26.72]], "relaxed_positions_A": [[0.22, 1.58, 6.88], [2.45, 1.58, 6.9], [1.33, 2.24, 6.86], [1.34, 3.52, 6.87], [1.33, 8.27, 7.82], [3.99, 3.58, 7.72], [3.99, 8.02, 8.71], [3.99, 6.72, 8.72], [5.11, 6.09, 8.7], [2.87, 6.09, 8.69], [0.22, 2.82, 9.91], [2.45, 2.82, 9.92], [1.33, 2.18, 9.91], [1.33, 0.89, 9.96], [1.33, 5.2, 10.84], [3.99, 0.74, 10.94], [3.99, 5.34, 11.89], [3.99, 6.64, 11.94], [5.11, 7.28, 11.94], [2.87, 7.28, 11.94], [1.33, 2.28, 13.0], [0.21, 1.63, 13.0], [2.45, 1.63, 13.0], [1.33, 3.58, 13.04], [1.33, 8.17, 14.01], [3.99, 3.71, 14.06], [3.99, 8.04, 15.02], [3.99, 6.74, 15.07], [5.11, 6.09, 15.07], [2.87, 6.09, 15.07], [0.21, 2.82, 16.13], [2.45, 2.82, 16.13], [1.33, 2.18, 16.13], [1.33, 0.88, 16.18], [1.33, 5.21, 17.14], [3.99, 0.75, 17.2], [3.99, 5.34, 18.16], [3.99, 6.64, 18.21], [5.11, 7.28, 18.21], [2.87, 7.28, 18.21], [0.21, 1.63, 19.27], [2.45, 1.63, 19.27], [1.33, 2.28, 19.27], [1.33, 3.57, 19.31], [1.33, 8.17, 20.3], [3.99, 3.72, 20.32], [3.99, 8.03, 21.35], [3.98, 6.74, 21.41], [5.1, 6.1, 21.4], [2.87, 6.1, 21.41], [1.35, 2.18, 22.38], [0.24, 2.84, 22.36], [2.47, 2.81, 22.38], [1.33, 0.89, 22.45], [1.31, 5.15, 23.44], [4.01, 0.82, 23.48], [3.6, 5.4, 24.8], [4.0, 6.66, 25.21], [5.32, 6.97, 24.87], [3.11, 7.65, 24.83], [1.34, 8.09, 38.05], [0.42, 0.66, 35.83], [4.85, 8.1, 34.67], [1.3, 8.1, 33.54], [0.4, 0.66, 31.34], [1.31, 8.08, 29.1], [4.84, 8.09, 27.95], [0.42, 0.72, 26.92], [1.34, 2.14, 38.05], [0.42, 3.63, 35.83], [4.85, 2.15, 34.67], [1.3, 2.15, 33.54], [0.4, 3.64, 31.34], [1.32, 2.15, 29.15], [4.86, 2.15, 28.03], [0.46, 3.61, 26.91], [4.0, 0.66, 38.05], [3.08, 2.15, 35.83], [2.19, 0.66, 34.67], [3.96, 0.66, 33.54], [3.06, 2.15, 31.34], [3.97, 0.64, 29.14], [2.2, 0.66, 28.0], [3.11, 2.14, 26.92], [1.34, 5.12, 38.05], [0.42, 6.61, 35.83], [4.85, 5.12, 34.67], [1.3, 5.12, 33.54], [0.4, 6.61, 31.34], [1.33, 5.14, 29.1], [4.86, 5.13, 27.94], [0.38, 6.62, 26.79], [4.0, 3.63, 38.05], [3.08, 5.12, 35.83], [2.19, 3.64, 34.67], [3.96, 3.64, 33.54], [3.06, 5.12, 31.34], [3.97, 3.66, 29.13], [2.21, 3.65, 27.99], [3.13, 5.1, 26.71], [4.0, 6.6, 38.05], [3.08, 8.09, 35.83], [2.19, 6.61, 34.67], [3.96, 6.61, 33.54], [3.06, 8.1, 31.34], [3.96, 6.61, 29.09], [2.21, 6.6, 27.9], [3.08, 8.11, 26.75]], "largest_force_eV_per_A": 0.087}, "run_times": ["structure search with the learned potential PET-MAD and D3 (108 atoms): 316 s on 16 vCPUs (Intel Xeon).", "r²SCAN+rVV10 potentials and edges of a bulk crystal in our DFT code (20 atoms): 6 s on 16 vCPUs (AMD EPYC).", "HSE06 band edges of a bulk crystal in our DFT code (20 atoms): 8 s on 16 vCPUs (AMD EPYC).", "r²SCAN+rVV10 relaxation of a slab in our DFT code, 5 runs (48 to 108 atoms): 56 to 701 s each on 16 vCPUs (Intel Xeon).", "r²SCAN+rVV10 single point of a slab in our DFT code, 5 runs (48 to 108 atoms): 56 to 285 s each on 16 vCPUs (Intel Xeon)."]}